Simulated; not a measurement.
{"formula": "HfTaIr6", "space_group": "P4/mmm", "property": "plasma frequency and Fermi velocity", "method": {"name": "r²SCAN", "program": "The DFT code and BoltzTraP2 26.3.1", "known_error": "In our tests on 28 metals, its plasma frequencies missed the measured ones by 13% in the median and were mostly too high, most of all in the magnets Fe and FeSn, at 1.7 and 2.6 times the measured."}, "caution": "Some of these results are doubtful; see the notes after them.", "structure": {"cell": {"a": 5.546, "c": 3.915}, "sites": [["Hf", "1a", 0, 0, 0], ["Ta", "1c", 0.5, 0.5, 0], ["Ir", "2f", 0, 0.5, 0], ["Ir", "4k", 0.2544, 0.2544, 0.5]], "relaxed_in": "r²SCAN", "starting_structure": "a guess, made by putting other elements into another crystal's structure, and relaxing or resizing it with learned potentials"}, "values": {"plasma_frequency_eV": null, "rms_fermi_velocity_1e5_m_per_s": null, "resistivity_times_mean_free_path_1e-16_ohm_m2": null}, "ground_state": {"method": "r²SCAN", "program": "dft", "energy_above_hull_meV_per_atom": 0, "magnetic_order": "none"}, "notes_on_the_results": {"notes": ["The sums over the Fermi surface are at 300 K, without spin–orbit coupling. The plasma frequency is Drude's, unscreened. All electrons are taken to have one mean free path λ, which isn't calculated. Correlations that make electrons heavier are left out. The figures below failed a check, so they are only a guide, and aren't given as values.", "The plasma frequency is 5.33 eV in the ab plane and 5.28 along c, with a root mean square of 5.31. The root-mean-square velocity is 5.98 × 10⁵ m/s. On their own k-mesh, these sums have 0.45 states per eV and atom at the Fermi level.", "The resistivity times λ is 11.4 × 10⁻¹⁶ Ω m² in the ab plane and 11.3 along c, with a harmonic mean of 11.4.", "These figures fail our check of the slopes at some points, where the interpolated ones are about 7% too shallow."]}, "run_times": {"this_property": ["r²SCAN single point with band energies, 2 runs (8 atoms, 350 k-points): 17 s (bands at 70 k-points) and 22 s (bands at 180 k-points) on 4 vCPUs (AMD EPYC).", "r²SCAN single point with band energies, 27 runs (8 atoms, 350 k-points): from 8 s (bands at 320 k-points) to 35 s (bands at 1,326 k-points) on 16 vCPUs, summing to 9.6 min.", "BoltzTraP2, band interpolation and Boltzmann transport, 5 runs (8 atoms, 8 bands): from 9 s (420 irreducible k-points) to 55 s (2,652 irreducible k-points) on 4 vCPUs (AMD EPYC), summing to 1.7 min.", "BoltzTraP2, band interpolation and Boltzmann transport, 2 runs (8 atoms, 8 bands): 3.9 min (7,191 irreducible k-points) and 21 min (14,773 irreducible k-points) on 32 vCPUs.", "Together these used 16 vCPU-hours."]}}